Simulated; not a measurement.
{"formula": "Y6AgSi2S14", "space_group": "P1", "property": "Bader charges", "method": {"name": "r²SCAN, with Bader's analysis of the density", "program": "our DFT code", "known_error": "In our tests on over 100 crystals, our DFT code's and VASP's mean charges of an element differed by 0.01 e in the median, and by about 0.3 e at most, in perchlorates, where our DFT code's match a calculation with all the electrons."}, "notes": ["Sites are numbered by element in the order of the structure's list, and are given only where an element's atoms differ by 0.05 e or more.", "A Bader charge is not an oxidation state: in a salt it's usually smaller, and in an alloy it also counts how the atoms share the space.", "Our own script averages the atoms' charges, and gives any maximum of the density on a bond between two like atoms of a non-metal or metalloid to those atoms.", "The remaining notes are on the crystal's structure and ground state.", "r²SCAN can choose the wrong magnetic order, or give one to a crystal that really has none."], "caution": "The crystal's structure or ground state is in some doubt; see the notes after the results.", "values": {"mean_charges_e": {"Ag": 0.48, "Y": 2.05, "Si": 2.72, "S": -1.3}, "charges_of_unlike_sites_e": {"S1": -1.4, "S2": -1.18, "S3": -1.18, "S4": -1.28, "S5": -1.36, "S6": -1.36, "S7": -1.36, "S8": -1.4, "S9": -1.27, "S10": -1.16, "S11": -1.16, "S12": -1.37, "S13": -1.37, "S14": -1.37}, "mean_basin_volumes_Å3": {"Ag": 16.0, "Y": 14.5, "Si": 5.3, "S": 26.2}}, "structure": {"cell": {"a": 5.661, "b": 9.808, "c": 9.915, "alpha": 60.73, "beta": 89.61, "gamma": 89.96}, "sites": [["Ag", "1a", 0, 0, 0], ["Y", "1a", 0.2219, 0.2331, 0.6389], ["Y", "1a", 0.224, 0.125, 0.23], ["Y", "1a", 0.2253, 0.6437, 0.1308], ["Y", "1a", 0.7217, 0.7694, 0.3637], ["Y", "1a", 0.7229, 0.8758, 0.7731], ["Y", "1a", 0.7258, 0.3546, 0.8724], ["Si", "1a", 0.1326, 0.6682, 0.6684], ["Si", "1a", 0.638, 0.3315, 0.3329], ["S", "1a", 0.0081, 0.3348, 0.331], ["S", "1a", 0.2379, 0.2541, 0.9099], ["S", "1a", 0.2402, 0.9118, 0.8369], ["S", "1a", 0.2552, 0.8296, 0.2689], ["S", "1a", 0.4871, 0.1053, 0.4746], ["S", "1a", 0.4869, 0.4801, 0.4108], ["S", "1a", 0.4907, 0.4133, 0.1084], ["S", "1a", 0.503, 0.6651, 0.6724], ["S", "1a", 0.7434, 0.1711, 0.7322], ["S", "1a", 0.7585, 0.0917, 0.1609], ["S", "1a", 0.7586, 0.7476, 0.0963], ["S", "1a", 0.9831, 0.587, 0.8928], ["S", "1a", 0.9835, 0.8942, 0.5266], ["S", "1a", 0.9842, 0.5216, 0.5878]], "relaxed_in": "r²SCAN", "starting_structure": "a guess, made by putting other elements into another crystal's structure, and relaxing or resizing it with learned potentials"}, "ground_state": {"method": "r²SCAN", "program": "our DFT code", "energy_above_hull_meV_per_atom": 20, "magnetic_order": "antiferromagnetic"}, "notes_on_the_results": {"notes": ["The remaining notes are on the crystal's structure and ground state.", "The crystal's relaxation began in space group P3 with 23 atoms in the primitive cell, and didn't keep that symmetry.", "In r²SCAN, a gap as narrow as this crystal's is often half the real one, or less."]}, "run_times": {"this_property": ["Our DFT code, r²SCAN single point with Bader charges (46 atoms, 48 k-points, spin-polarised): 4.7 min on 16 vCPUs (AMD EPYC)."]}}